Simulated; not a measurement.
{"formula": "KEu2Br6", "space_group": "P-31m", "property": "magnetic ground state among collinear orders", "method": {"name": "r²SCAN+rVV10", "program": "dft", "known_error": "On compounds whose moments are Eu's in our tests, it told rightly whether a magnet has a net moment or is an antiferromagnet in 40 of 65, gave a net moment to 25 of the 51 antiferromagnets, and gave moments to all 6 that have no magnetic order. Its competing phases and elements may have used any of our builds. Put on one zero, their energies agreed within 0.13 meV per atom in nine of ten, but about one magnetic run in fifty ended in another state."}, "notes": ["The moments are spins alone, and a site's is that within a sphere whose radius is about 0.4 of its atom's shortest bond.", "The polarisation is averaged over about 0.1 eV.", "r²SCAN can make the volume of a compound of divalent Eu 5% too small."], "caution": "Some of these results are doubtful; see the notes after them.", "structure": {"cell": {"a": 7.574, "c": 6.713}, "sites": [["K", "1a", 0, 0, 0], ["Eu", "2d", "1/3", "2/3", 0.5], ["Br", "6k", 0.3633, 0, 0.2564]], "relaxed_in": "r²SCAN+rVV10", "starting_structure": "a guess, made by putting other elements into another crystal's structure, and relaxing or resizing it with learned potentials"}, "values": {"magnetic_order": "ferromagnetic", "kind_of_order_is_decided_in_this_method": false, "net_moment_μB_per_formula_unit": 13.0, "magnetisation_T": 0.45, "site_moments_μB": {"Eu": 6.49, "Br": -0.03}, "spin_polarisation_at_fermi_level_percent": 100, "whole_band_gap_of_the_insulating_spin_eV": 5.5, "list_of_orders": [{"order": "spins opposed in 1/3 of the Eu–Eu pairs at 4.37 Å and none at 6.71 Å", "energy_meV_per_magnetic_atom": -48}, {"order": "spins opposed in 1/3 of the Eu–Eu pairs at 4.37 Å and all at 6.71 Å", "energy_meV_per_magnetic_atom": -48}, {"order": "spins opposed in 2/3 of the Eu–Eu pairs at 4.37 Å and none at 6.71 Å", "energy_meV_per_magnetic_atom": -44}, {"order": "spins opposed in 2/3 of the Eu–Eu pairs at 4.37 Å and all at 6.71 Å", "energy_meV_per_magnetic_atom": -44}, {"order": "spins opposed in all of the Eu–Eu pairs at 4.37 Å and none at 6.71 Å", "energy_meV_per_magnetic_atom": -38}, {"order": "parallel spins", "energy_meV_per_magnetic_atom": 0}]}, "ground_state": {"method": "r²SCAN+rVV10", "program": "dft", "energy_above_hull_meV_per_atom": 0}, "notes_on_the_results": {"notes": ["By their coarse meshes of k-points, the list's energies can be several meV off.", "The magnetic order is undecided, since the lowest states are too close to rank with confidence. One of them has opposed spins and no net moment, and the values are for another.", "This is the lowest state found from 16 collinear starts. The list's distances and energies, per Eu, are from rougher runs with fewer k-points, on the structure relaxed from parallel spins. With the two compared states relaxed and with the full k-points, the best other state lies 3.8 meV per Eu higher. The list leaves out further states, from −38 up.", "The rougher runs and the final ones disagree by far more than their k-points explain, so they probably reached different fillings of the orbitals. So the differences from parallel spins in the list aren't couplings of the spins, and the order is in doubt.", "It is a half-metal, with its gap in the minority spin. r²SCAN puts europium's filled 4f states too high, which often closes a gap, and then makes its magnetic order and spin polarisation unreliable. In that functional the crystal's electrons nearly fill whole bands, so the real one may well be a semiconductor.", "r²SCAN+rVV10 can choose the wrong magnetic order in a metal."]}}